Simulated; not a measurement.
{"title": "Ordered monolayers of R–PO(OH)₂ (R = octyl) on bare TiC(100)", "method": "Plane-wave PAW DFT in VASP 6.6.1, at 0 K with no vibrations. rev-vdW-DF2 relaxed the structures, and r²SCAN+rVV10, optB88-vdW and BEEF-vdW are single points on those. The three vdW-DFs use VASP's recommended PAW datasets at 500 eV, and r²SCAN+rVV10 harder ones at 600 eV. The single points have real-space projectors, a dipole correction and on a metal a finer mesh of k-points than the relaxations. Smearing is Gaussian, of 0.15 eV on a metal and otherwise 0.03, and energies are extrapolated to none. At each density, rigid molecules with extended chains were packed from random starts, the learned potential PET-MAD-S with D3 relaxed and varied the best of those, and DFT relaxed the lowest few. The free molecule is the lowest of up to four conformers, with its chain extended. A second search on the potential began from the lowest arrangements of the heads and their protons that it had found with ethyl tails.", "known_errors": "This kind of calculation missed our marks against measured monolayers, each of which was compared at its measured density, or else at the one with the lowest energy per molecule. For 33 layers the change of work function was off by 0.5 to 0.6 eV (69 to 87%, by the functional), mostly too negative, which is about as poor as guessing one value. Only 8 of those were measured from a clean face, and there rev-vdW-DF2 was off by 0.4 eV (56%). The tilts of 22 were off by 23° (109%), mostly too large. The thicknesses of 13 were off by 18%, and the densities of 18 by 19%, both mostly too small. The energies are unchecked. A second, harder search of 55 random layers found a packing over 0.1 eV lower for 3 of them, by up to 0.3 eV (16%). It moved their changes of work function, which depend strongly on the packing, by about 0.14 eV (12%) on average, and by up to 1.6 eV. Finer k-points moved 16 layers' energies by at most 0.02 eV (0.3% on average). The layer is a perfect crystal with at most three molecules in its cell, on a flat face. So small a cell can space the heads unevenly, which overstates a layer's crowding. A real layer has disordered chains, domains and pinholes, and may rebuild the face, as thiolates do on Cu, Ag and Au by binding adatoms. The search started from the stated form of the head, with acidic protons free to move, so another form may be lower. No barrier to forming the layer, or to its falling apart, was calculated. The energies leave out the entropy that a gas loses on binding, and any solvent, so they don't by themselves say which density forms. ", "face": {"name": "bare TiC(100)", "made": "The slab was cut from the bulk crystal, with 4 atomic layers. The lowest 2 are held at the bulk's places. It keeps the lattice constants of r²SCAN+rVV10, and was relaxed again in each layer's own cell.", "known_error": "This slab is thin: with four more planes, two layers' changes of work function moved by 0.10 and 0.06 eV (5 and 19%), and the energy moved by at most 0.05 eV (4%)."}, "molecule": {"formula": "C₈H₁₉O₃P", "smiles": "OP(=O)(O)CCCCCCCC", "R": "octyl"}, "equation": "R–PO(OH)₂ → RPO₃H* + ½ H₂", "notation": "* marks what is on the face, and a negative energy is downhill from the clean face and the gas. A tilt is from the face's normal, and the thickness runs from the clean face's highest atom to each molecule's highest, both other than H, and is averaged over the cell's molecules. The change of work function is that of the vacuum level over the face, against that under the slab.", "layers": [{"molecules_per_nm²": 4.29, "area_per_molecule_Å²": 23.3, "molecules_in_the_cell": 2, "k_points": "4×10", "energy_of_the_equation_per_molecule_eV": {"rev-vdW-DF2": -2.34, "r²SCAN+rVV10": -2.49, "optB88-vdW": -2.82, "BEEF-vdW": -1.74}, "energy_per_area_in_rev-vdW-DF2_eV_per_nm²": -10.0, "change_of_work_function_eV": {"rev-vdW-DF2": -0.22, "r²SCAN+rVV10": -0.16, "optB88-vdW": -0.19, "BEEF-vdW": -0.07}, "work_function_of_the_clean_slab_eV": {"rev-vdW-DF2": 4.71, "r²SCAN+rVV10": 4.55, "optB88-vdW": 4.7, "BEEF-vdW": 4.65}, "tilt_of_each_tail_degrees": [44, 43], "thickness_Å": 10.8, "gauche_bonds_within_the_cell's_tails": 0, "each_molecule's_bonds_to_the_face_Å": ["O–Ti 2.07, O–Ti 2.15", "O–Ti 2.00, O–Ti 2.02"], "packings_relaxed_with_the_potential": 236, "DFT's_other_packings_above_it_eV_per_molecule": [0.02, 0.02, 0.12]}, {"molecules_per_nm²": 3.57, "area_per_molecule_Å²": 28.0, "molecules_in_the_cell": 1, "k_points": "6×10", "energy_of_the_equation_per_molecule_eV": {"rev-vdW-DF2": -2.39, "r²SCAN+rVV10": -2.52, "optB88-vdW": -2.85, "BEEF-vdW": -1.86}, "energy_per_area_in_rev-vdW-DF2_eV_per_nm²": -8.5, "change_of_work_function_eV": {"rev-vdW-DF2": -0.18, "r²SCAN+rVV10": -0.13, "optB88-vdW": -0.16, "BEEF-vdW": -0.04}, "work_function_of_the_clean_slab_eV": {"rev-vdW-DF2": 4.72, "r²SCAN+rVV10": 4.56, "optB88-vdW": 4.71, "BEEF-vdW": 4.66}, "tilt_of_each_tail_degrees": [52], "thickness_Å": 9.4, "gauche_bonds_within_the_cell's_tails": 0, "each_molecule's_bonds_to_the_face_Å": ["O–Ti 2.05, O–Ti 2.07"], "packings_relaxed_with_the_potential": 239, "DFT's_other_packings_above_it_eV_per_molecule": [0.12, 0.14]}, {"molecules_per_nm²": 3.06, "area_per_molecule_Å²": 32.7, "molecules_in_the_cell": 2, "k_points": "4×6", "energy_of_the_equation_per_molecule_eV": {"rev-vdW-DF2": -2.23, "r²SCAN+rVV10": -2.37, "optB88-vdW": -2.68, "BEEF-vdW": -1.81}, "energy_per_area_in_rev-vdW-DF2_eV_per_nm²": -6.8, "change_of_work_function_eV": {"rev-vdW-DF2": -0.22, "r²SCAN+rVV10": -0.18, "optB88-vdW": -0.2, "BEEF-vdW": -0.11}, "work_function_of_the_clean_slab_eV": {"rev-vdW-DF2": 4.69, "r²SCAN+rVV10": 4.55, "optB88-vdW": 4.7, "BEEF-vdW": 4.65}, "tilt_of_each_tail_degrees": [58, 58], "thickness_Å": 8.6, "gauche_bonds_within_the_cell's_tails": 0, "each_molecule's_bonds_to_the_face_Å": ["O–Ti 2.00, O–Ti 2.04", "O–Ti 2.04, O–Ti 2.10"], "packings_relaxed_with_the_potential": 239, "DFT's_other_packings_above_it_eV_per_molecule": [0.07, 0.14, 0.16]}], "between_the_densities": {"molecules_per_nm²_with_the_lowest_energy_per_molecule": {"rev-vdW-DF2": 3.57, "r²SCAN+rVV10": 3.57, "optB88-vdW": 3.57, "BEEF-vdW": 3.57}, "one_density_is_within_0.05_eV_of_the_lowest_in_every_method": true, "energy_of_each_added_molecule_eV": {"from 3.06 to 3.57 per nm²": {"rev-vdW-DF2": -3.4, "r²SCAN+rVV10": -3.5, "optB88-vdW": -3.8, "BEEF-vdW": -2.1}, "from 3.57 to 4.29 per nm²": {"rev-vdW-DF2": -2.1, "r²SCAN+rVV10": -2.3, "optB88-vdW": -2.7, "BEEF-vdW": -1.1}}, "note": "An added molecule's energy is a small difference between two layers, which magnifies their errors several times."}, "structure_of_one_layer": {"molecules_per_nm²": 4.29, "cell_Å": [[-0.0, 11.016, 0.0], [-4.237, -0.847, 0.0], [0.0, 0.0, 42.0]], "atoms_Å": ["Ti -0.42 2.12 1.00 held", "C -2.54 1.69 1.00 held", "Ti -2.54 1.69 3.16 held", "C -0.42 2.12 3.16 held", "Ti -0.43 2.14 5.32", "C -2.54 1.70 5.30", "Ti -2.54 1.68 7.53", "C -2.99 3.83 7.45", "Ti -2.97 3.81 1.00 held", "C -0.85 4.24 1.00 held", "Ti -0.85 4.24 3.16 held", "C -2.97 3.81 3.16 held", "Ti -2.96 3.81 5.34", "C -0.85 4.23 5.31", "Ti -0.86 4.24 7.55", "C -1.28 6.31 7.45", "Ti -3.81 8.05 1.00 held", "C -1.69 8.47 1.00 held", "Ti -1.69 8.47 3.16 held", "C -3.81 8.05 3.16 held", "Ti -3.81 8.03 5.32", "C -1.69 8.47 5.30", "Ti -1.70 8.50 7.56", "C -2.12 -0.42 7.45", "Ti -2.12 -0.42 1.00 held", "C 0.00 0.00 1.00 held", "Ti 0.00 0.00 3.16 held", "C -2.12 -0.42 3.16 held", "Ti -2.12 -0.42 5.30", "C -0.00 0.00 5.30", "Ti 0.01 0.00 7.37", "C -0.40 2.08 7.46", "Ti -1.27 6.36 1.00 held", "C -3.39 5.93 1.00 held", "Ti -3.39 5.93 3.16 held", "C -1.27 6.36 3.16 held", "Ti -1.27 6.36 5.34", "C -3.39 5.94 5.30", "Ti -3.38 5.91 7.55", "C -3.79 8.11 7.44", "O 1.78 2.69 9.59", "P 2.72 3.60 10.42", "O 3.18 4.87 9.68", "O 3.96 2.74 10.89", "C 1.79 4.05 11.90", "C 2.52 4.80 13.01", "C 1.53 5.51 13.93", "C 2.17 6.52 14.88", "C 1.16 7.26 15.75", "C 1.78 8.32 16.66", "C 0.75 9.06 17.52", "C 1.36 10.14 18.41", "H 4.80 2.96 10.35", "H 1.32 3.12 12.28", "H 0.97 4.67 11.50", "H 3.20 5.55 12.59", "H 3.15 4.09 13.59", "H 0.94 4.77 14.51", "H 0.79 6.04 13.30", "H 2.74 7.25 14.28", "H 2.92 6.01 15.52", "H 0.40 7.74 15.09", "H 0.60 6.53 16.37", "H 2.54 7.85 17.31", "H 2.33 9.05 16.03", "H 0.21 8.32 18.14", "H -0.01 9.51 16.86", "H 0.59 10.66 18.99", "H 1.90 10.89 17.81", "H 2.09 9.71 19.12", "O -1.44 8.39 9.56", "P -0.41 7.59 10.37", "O 0.72 6.98 9.53", "O -1.10 6.40 11.16", "C 0.27 8.68 11.63", "C -0.74 9.41 12.51", "C -0.05 10.40 13.45", "C -1.01 11.14 14.37", "C -0.31 12.13 15.30", "C -1.25 12.85 16.26", "C -0.55 13.85 17.18", "C -1.50 14.58 18.13", "H -1.26 5.61 10.56", "H 0.87 9.40 11.05", "H 0.99 8.09 12.22", "H -1.32 8.67 13.11", "H -1.47 9.95 11.87", "H 0.51 11.13 12.83", "H 0.70 9.86 14.06", "H -1.58 10.41 14.97", "H -1.76 11.68 13.76", "H 0.46 11.59 15.89", "H 0.25 12.87 14.70", "H -2.03 13.38 15.67", "H -1.80 12.11 16.87", "H 0.00 14.58 16.57", "H 0.21 13.31 17.78", "H -0.96 15.31 18.76", "H -2.03 13.88 18.79", "H -2.27 15.14 17.57"]}, "run_times": ["rev-vdW-DF2 relaxation of a molecule in VASP, with the learned potential PET-MAD-S choosing the steps, 4 runs (31 atoms): 406 to 775 s each on 32 vCPUs (AMD EPYC).", "single points of a molecule in VASP, in rev-vdW-DF2, optB88-vdW, BEEF-vdW (31 atoms): 419 s on 32 vCPUs (AMD EPYC).", "single points of a molecule in VASP, in r²SCAN+rVV10 (31 atoms): 472 s on 32 vCPUs (AMD EPYC).", "rev-vdW-DF2 relaxation of a molecule in VASP, with the learned potential PET-MAD-S choosing the steps (2 atoms): 160 s on 8 vCPUs (AMD EPYC).", "single points of a molecule in VASP, in rev-vdW-DF2, optB88-vdW, BEEF-vdW (2 atoms): 206 s on 8 vCPUs (AMD EPYC).", "single points of a molecule in VASP, in r²SCAN+rVV10 (2 atoms): 183 s on 8 vCPUs (AMD EPYC).", "search over packings with the learned potential PET-MAD-S and D3, 12 runs (64 to 116 atoms): 314 to 1,178 s each on 32 vCPUs (AMD EPYC, Intel Xeon).", "rev-vdW-DF2 relaxation in VASP, with the learned potential PET-MAD-S choosing the steps, 13 runs (54 to 116 atoms): 873 to 5,461 s each on 32 vCPUs (AMD EPYC, Intel Xeon).", "rev-vdW-DF2 relaxation in VASP, with the learned potential PET-MAD-S choosing the steps, 4 runs (24 to 40 atoms): 1,058 to 1,727 s each on 16 vCPUs (AMD EPYC, Intel Xeon).", "single points in VASP, in rev-vdW-DF2, optB88-vdW, BEEF-vdW, 4 runs (54 to 116 atoms): 1,573 to 3,526 s each on 32 vCPUs (AMD EPYC, Intel Xeon).", "single points in VASP, in r²SCAN+rVV10, 6 runs (24 to 116 atoms): 1,918 to 13,961 s each on 32 vCPUs (AMD EPYC).", "single points in VASP, in rev-vdW-DF2, with spin, 3 runs (54 to 116 atoms): 725 to 1,591 s each on 32 vCPUs (AMD EPYC).", "single points in VASP, in rev-vdW-DF2, optB88-vdW, BEEF-vdW, 2 runs (24 to 40 atoms): 1,836 to 3,763 s each on 16 vCPUs (AMD EPYC, Intel Xeon).", "search over packings with the learned potential PET-MAD-S and D3, 6 runs (36 to 54 atoms): 153 to 617 s each on 16 vCPUs (AMD EPYC, Intel Xeon)."]}